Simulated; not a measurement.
{"property": "nucleation of a metal on a surface: a small cluster, flat against heaped", "metal": "Ir", "atoms": 6, "substrate": "bare RuAl(110)", "series": ["Ir clusters on bare RuAl(110), by the number of atoms", "Clusters of 6 atoms on bare RuAl(110), by the metal", "Clusters of 6 Ir atoms, by the substrate"], "slab": "The slab was cut from the bulk crystal, with 4 atomic layers. The lowest 2 are held at the bulk's places. Its cell has 64 atoms. In r²SCAN+rVV10 this slab is slightly lower with weak magnetic moments, which may be an artefact of the functional.", "method": "Plane-wave PAW DFT, with a dipole correction, a 3×3 k-mesh and 0.15 eV of Gaussian smearing, from which the energies are extrapolated to none. PBEsol (cutoff 420 eV) chose the structures. r²SCAN+rVV10 (570 eV) and RPBE (420 eV) relaxed those again wherever they give a value, with no wider search. All are on r²SCAN+rVV10's lattice. In the DFT code each final energy had a search for lower electronic states with collinear spins, which doesn't try every magnetic order. There is no spin–orbit, zero-point or thermal term, and no vibrations were calculated. The free atom is in each method's lowest state, which needn't be the real atom's.", "search": "The learned potentials PET-MAD-S v1.6.0 and PET-OMat-S v1.0.0 (with D3) and a third one relaxed 490 random, grown and altered starts, and any that split or came within 4.3 Å of its periodic image was dropped. PBEsol at 420 eV on a 2×2 k-mesh shifted off Γ began to relax 23 of their low structures, and went on with 3, of which 2 had the full settings. A potential also chose some of the relaxations' steps, but every structure here ends on DFT's own forces (at most 0.06 eV/Å, or 0.08 in the other relaxed methods).", "definitions": "A cluster is heaped if an atom sits on top of others, or stands over 1.2 Å above one and clearly further from the slab, so an upright one counts. Any other is called flat, and can be tilted, puckered or even three-dimensional. Either may be a saddle. One under which a bond of the slab has parted counts apart, as reacted. Reactions, alloying and defects weren't searched for. But for their difference, the energies are of the lower of flat and heaped, and a positive binding is a gain.", "known_errors": "This method missed our own marks against measurements. In r²SCAN+rVV10, dimers' binding on metals had a median error of 47% (0.09 eV; always guessing the measured median gives 34%), too strong in 6 of 14, with the right sign in 10 of 11 changes over 0.1 eV. Lone atoms' binding, nearly all on metals, had a median error of 26% (0.53 eV; always guessing the measured median gives 15%), too strong in 21 of 26, with the right sign in 48 of 62 changes over 0.1 eV. Whether the flat cluster of six is the lower gave the observed wetting in 50 of 59 pairs, and wrongly said 'wets' in 9 and 'does not wet' in 0, while guessing that metals alone are wetted gets 50. No nitride, silica or passivated face was among these. A search of twice the effort from another seed, on 25 random pairs of this sort, ended over 0.1 eV lower for 8 of 129 structures and as much higher for 1 (by at most 1.2 eV, or 11% of that one's binding against free atoms). It found 6 forms that the first hadn't, and missed 3. With a denser mesh (and a metal one layer thicker) or a wider sheet, the binding per atom of 12 clusters of four against free atoms moved by at most 0.09 eV (2%). Heaped less flat moved by at most 0.11 eV (10% of its mean size), but for one case whose new search missed the lowest heap, by 2.0 eV.", "doubts": ["Some of these results are doubtful; see the notes after them."], "energies_eV": {"heaped less flat, for the whole cluster (positive if flat is lower)": {"PBEsol": 1.12, "r²SCAN+rVV10": 1.29, "RPBE": 1.15}, "binding per atom, against lone adatoms": {"PBEsol": 0.7, "r²SCAN+rVV10": 0.75, "RPBE": 0.65}, "binding of the last atom, against a lone adatom": {"PBEsol": 1.18, "r²SCAN+rVV10": 1.22, "RPBE": 1.13}, "energy per atom over the bulk metal": {"PBEsol": 0.79, "r²SCAN+rVV10": 0.77, "RPBE": 0.57}, "binding per atom, against free atoms": {"PBEsol": 7.59, "r²SCAN+rVV10": 6.81, "RPBE": 5.96}, "binding against two clusters, of 4 and 2 atoms": {"PBEsol": 1.34, "r²SCAN+rVV10": 1.44, "RPBE": 1.19}, "binding against two clusters, of 3 and 3 atoms": {"PBEsol": 1.43, "r²SCAN+rVV10": 1.63, "RPBE": 1.36}}, "agreement_on_the_sign": {"heaped less flat, for the whole cluster (positive if flat is lower)": "all 3 methods agree", "binding per atom, against lone adatoms": "all 3 methods agree"}, "structures_in_PBEsol": {"surface_cell_ang": [[11.91, 0.0], [-5.95, 8.42]], "flat": {"shape": "planar", "raised_atoms": 0, "distances_between_neighbours_ang": [2.4, 2.4, 2.46, 2.6, 2.6, 2.6, 2.6], "each_atom's_nearest_in_the_slab_ang": ["Al 2.45, Ru 2.48, Ru 2.69", "Al 2.45, Ru 2.58, Ru 2.58", "Al 2.45, Ru 2.58, Ru 2.58", "Al 2.45, Ru 2.48, Ru 2.69", "Al 2.45, Ru 2.48, Ru 2.69", "Al 2.45, Ru 2.48, Ru 2.69"], "heights_over_the_clean_slab's_highest_atom_but_H_ang": [1.93, 1.89, 1.89, 1.93, 1.93, 1.93], "largest_move_of_a_slab_atom_but_H_ang": 0.23, "bader_charge_e": -2.73, "atoms'_Hirshfeld_moments_muB": [0.0, 0.0, 0.0, 0.0, 0.0, 0.0], "moment_of_the_cell_muB": 0.0, "work_function_eV": 5.09, "binding_within_the_cluster_lifted_off_and_frozen_eV": 25.28, "binding_of_that_frozen_cluster_to_the_slab_eV": 20.24, "distance_to_its_periodic_image_ang": 6.1, "atoms_from_its_middle_ang": ["Ir -2.60 1.20 0.01", "Ir 0.00 1.23 -0.02", "Ir 0.00 -1.23 -0.02", "Ir 2.60 1.20 0.01", "Ir 2.60 -1.20 0.01", "Ir -2.60 -1.20 0.01"], "nearest_slab_atoms_ang": ["Al -2.97 0.00 -2.09", "Al 2.97 0.00 -2.09", "Al 0.00 0.00 -2.15", "Ru -1.43 -2.21 -1.93", "Ru 1.43 -2.21 -1.93", "Ru 1.43 2.21 -1.93", "Ru -1.43 2.21 -1.93", "Ru 4.40 -2.08 -1.77", "Ru -4.40 2.08 -1.77", "Ru -4.40 -2.08 -1.77", "Ru 4.40 2.08 -1.77"]}, "heaped": {"shape": "three-dimensional", "raised_atoms": 1, "distances_between_neighbours_ang": [2.46, 2.46, 2.49, 2.5, 2.53, 2.54, 2.55, 2.66, 2.66, 3.1, 3.31], "each_atom's_nearest_in_the_slab_ang": ["Ru 2.45, Al 2.53, Ru 2.54", "Al 2.46, Al 2.59, Ru 2.78, Ru 2.79", "Ru 2.45, Al 2.53, Ru 2.54", "Al 2.42, Ru 2.54, Ru 2.55", "Al 2.42, Ru 2.54, Ru 2.55", "Al 3.68"], "heights_over_the_clean_slab's_highest_atom_but_H_ang": [1.83, 1.94, 1.83, 1.82, 1.82, 3.45], "largest_move_of_a_slab_atom_but_H_ang": 0.22, "bader_charge_e": -2.69, "atoms'_Hirshfeld_moments_muB": [0.0, 0.0, 0.0, 0.0, 0.0, 0.0], "moment_of_the_cell_muB": 0.0, "work_function_eV": 4.98, "binding_within_the_cluster_lifted_off_and_frozen_eV": 25.7, "binding_of_that_frozen_cluster_to_the_slab_eV": 18.7, "distance_to_its_periodic_image_ang": 6.5, "atoms_from_its_middle_ang": ["Ir 0.67 -1.66 -0.28", "Ir 2.53 0.00 -0.18", "Ir 0.66 1.65 -0.28", "Ir -1.84 1.28 -0.30", "Ir -1.84 -1.28 -0.29", "Ir -0.17 0.00 1.33"], "nearest_slab_atoms_ang": ["Al -2.08 0.00 -2.34", "Ru -0.60 -2.27 -2.29", "Ru -0.60 2.27 -2.29", "Al 4.05 0.00 -2.11", "Al 0.90 0.00 -2.19", "Ru -3.51 -2.12 -2.00", "Ru -3.52 2.12 -2.00", "Ru 2.45 -2.07 -2.04", "Ru 2.45 2.07 -2.04", "Al 1.01 -4.19 -1.96", "Al 1.01 4.19 -1.96"]}}, "lone_adatom": {"binding_against_the_free_atom_eV": {"PBEsol": 6.89, "r²SCAN+rVV10": 6.06, "RPBE": 5.31}, "in_PBEsol": {"each_atom's_nearest_in_the_slab_ang": ["Ru 2.37, Ru 2.37, Al 2.54, Al 2.54"], "heights_over_the_clean_slab's_highest_atom_but_H_ang": [1.52], "largest_move_of_a_slab_atom_but_H_ang": 0.3, "bader_charge_e": -1.08, "atoms'_Hirshfeld_moments_muB": [0.0], "moment_of_the_cell_muB": 0.0, "work_function_eV": 4.74}}, "free_atom's_unpaired_electrons": {"PBEsol": 3.0, "r²SCAN+rVV10": 3.0, "RPBE": 3.0}, "bulk_metal_cohesive_energy_eV": {"PBEsol": 8.38, "r²SCAN+rVV10": 7.58, "RPBE": 6.53}, "clean_slab_in_PBEsol": {"work_function_eV": 4.78}, "other_runs": "Those of the lone adatom, the clean slab and the other references are in this pair's record of two atoms, and each smaller cluster's in its own.", "notes_on_the_results": {"doubts": ["With 4, 5 and 6 Ir a learned potential gave a lower structure that came too near its periodic image, such as an endless chain, so a larger cell may hold a lower and longer shape.", "The program questioned the state or energy of the lone adatom in r²SCAN+rVV10 (lower_energy_magnetic_state) and the clean slab in r²SCAN+rVV10 (lower_energy_magnetic_state).", "The clean slab is magnetic in r²SCAN+rVV10, which may be an artefact, and the energies there include whatever of that magnetism the metal quenches."]}, "run_times": ["relaxations with a learned potential, and not DFT, 5 runs (70 atoms): 1 to 27 s each on one shared H100.", "search for a cluster's structures on the learned potential PET-MAD-S v1.6.0 (70 atoms): 335 s on 8 vCPUs (Intel Xeon).", "search for a cluster's structures on the learned potential PET-OMat-S v1.0.0 (70 atoms): 236 s on 8 vCPUs (Intel Xeon).", "PBEsol points of a first look at a cluster, in the DFT code, 9 runs (70 atoms): 82 to 172 s each on 8 vCPUs (AMD EPYC, Intel Xeon).", "PBEsol points of a first look at a cluster (first steps chosen on PET-MAD-S v1.6.0, corrected to them), in the DFT code, 6 runs (70 atoms): 95 to 165 s each on 8 vCPUs (AMD EPYC, Intel Xeon).", "PBEsol points of a first look at a cluster (first steps chosen on PET-OMat-S v1.0.0, corrected to them), in the DFT code, 8 runs (70 atoms): 88 to 210 s each on 8 vCPUs (AMD EPYC, Intel Xeon).", "PBEsol points that relax a cluster, with the search for lower states, in the DFT code (70 atoms): 121 s on 16 vCPUs (AMD EPYC).", "PBEsol points that relax a cluster, with the search for lower states (first steps chosen on PET-MAD-S v1.6.0, corrected to them), in the DFT code (70 atoms): 411 s on 16 vCPUs (Intel Xeon).", "r²SCAN+rVV10 points that relax a cluster, with the search for lower states, in the DFT code (70 atoms): 1,887 s on 16 vCPUs (Intel Xeon).", "RPBE points that relax a cluster, with the search for lower states, in the DFT code (70 atoms): 575 s on 16 vCPUs (Intel Xeon Platinum 8259CL).", "PBEsol single points of a cluster lifted off its slab, with the search for lower states, in the DFT code, 2 runs (6 atoms): 164 to 210 s each on 8 vCPUs (AMD EPYC 9755, Intel Xeon).", "r²SCAN+rVV10 points that relax a cluster, with the search for lower states (first steps chosen on PET-MAD-S v1.6.0, corrected to them), in the DFT code (70 atoms): 1,769 s on 16 vCPUs (AMD EPYC 9755).", "RPBE points that relax a cluster, with the search for lower states (first steps chosen on PET-MAD-S v1.6.0, corrected to them), in the DFT code (70 atoms): 810 s on 16 vCPUs (Intel Xeon)."]}